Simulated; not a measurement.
{"formula": "Ta9NbO25", "space_group": "I-4", "property": "elastic stiffness", "method": {"name": "r²SCAN, from the stresses under strains of about 1% with the atoms relaxed, at 0 K", "program": "dft", "known_error": "In our tests of r²SCAN on semiconductors and insulators without moments, the bulk modulus was typically 6% from the measured one (167 crystals), and the shear modulus 4%, mostly too high (57)."}, "notes": ["The constants are the independent ones, in Voigt's notation, with x along a and y in the plane of a and b.", "The first three moduli are a polycrystal's, as Hill's means of Reuss's and Voigt's bounds, and they give the sound speeds and the Debye temperature. The hydrostatic bulk modulus is a single crystal's, in the limit of zero pressure. The minimum conductivity is Cahill's estimate of what vibrations alone would carry in the same solid fully disordered, at high temperature, and isn't the crystal's.", "An elastically stable crystal can still have unstable vibrations.", "The values leave out spin–orbit coupling.", "The remaining notes are on the crystal's structure and ground state.", "In a wide-gap oxide of Ti, V, Nb, Ta, Mo or W, the gap in r²SCAN is typically 0 to 15% below the measured edge of absorption, by our tests."], "structure": {"cell": {"a": 15.835, "c": 3.821}, "sites": [["Ta", "2a", 0, 0, 0], ["Ta", "8g", 0.1008, 0.22, 0.0051], ["Ta", "8g", 0.1207, 0.6795, 0.9912], ["Nb", "2c", 0, 0.5, 0.25], ["O", "2b", 0, 0, 0.5], ["O", "8g", 0.0129, 0.7217, 0.9999], ["O", "8g", 0.0507, 0.1157, 0.0031], ["O", "8g", 0.0598, 0.4221, 0.5085], ["O", "8g", 0.1124, 0.2517, 0.5048], ["O", "8g", 0.1497, 0.6606, 0.4936], ["O", "8g", 0.177, 0.7859, 0.9957]], "relaxed_in": "r²SCAN", "starting_structure": "a guess, made by putting other elements into another crystal's structure, and relaxing or resizing it with learned potentials"}, "values": {"bulk_modulus_GPa": 183, "shear_modulus_GPa": 75.5, "young_modulus_GPa": 199, "poisson_ratio": 0.32, "elastically_stable": true, "elastic_constants_GPa": {"C11": 302, "C12": 95.2, "C13": 124, "C33": 368, "C44": 51.9, "C66": 106, "C16": -55.1}, "density_g_per_cm3": 7.35, "hydrostatic_bulk_modulus_GPa": 181, "bulk_modulus_bounds_GPa": [181, 185], "shear_modulus_bounds_GPa": [67.2, 83.9], "universal_anisotropy_index": 1.3, "bulk_over_shear_modulus": 2.42, "young_moduli_along_x_y_z_GPa": [203, 203, 290], "linear_compressibilities_along_x_y_z_per_TPa": [2.11, 2.11, 1.29], "longitudinal_sound_speed_km_per_s": 6.21, "transverse_sound_speed_km_per_s": 3.2, "mean_sound_speed_km_per_s": 3.59, "debye_temperature_K": 447, "minimum_lattice_thermal_conductivity_W_per_m_K": 1.2}, "ground_state": {"method": "r²SCAN", "program": "dft", "energy_above_hull_meV_per_atom": 0, "magnetic_order": "none"}, "run_times": {"this_property": ["r²SCAN relaxation in a fixed cell for the elastic constants, 5 runs (35 atoms, 40 k-points): from 32 s (2 steps) to 2.0 min (8 steps) on 16 vCPUs (AMD EPYC), summing to 6.8 min."]}}